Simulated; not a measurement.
{"formula": "FrPtP", "space_group": "P2_1/c", "property": "Bader charges", "method": {"name": "r²SCAN+rVV10, with Bader's analysis of the density", "program": "our DFT code", "known_error": "In our tests on over 100 crystals, our DFT code's and VASP's mean charges of an element differed by 0.01 e in the median, and by about 0.3 e at most, in perchlorates, where our DFT code's match a calculation with all the electrons."}, "notes": ["A Bader charge is not an oxidation state: in a salt it's usually smaller, and in an alloy it also counts how the atoms share the space.", "Our own script averages the atoms' charges, and gives any maximum of the density on a bond between two like atoms of a non-metal or metalloid to those atoms.", "Electrons between the atoms, as in an electride, count as an atom's unless the density has a maximum there.", "The values leave out spin–orbit coupling.", "The remaining notes are on the crystal's structure and ground state.", "Nearly all the compounds of Fr from which the hull is built are copies of like elements' compounds, so a missing competing phase is likelier than usual."], "values": {"mean_charges_e": {"Fr": 0.75, "Pt": -0.52, "P": -0.22}, "mean_basin_volumes_Å3": {"Fr": 37.6, "Pt": 25.6, "P": 23.2}}, "structure": {"cell": {"a": 7.477, "b": 6.768, "c": 7.482, "beta": 114.1}, "sites": [["Fr", "4e", 0.1484, 0.132, 0.3674], ["Pt", "4e", 0.4464, 0.6245, 0.3373], ["P", "4e", 0.345, 0.6466, 0.5912]], "relaxed_in": "r²SCAN+rVV10", "starting_structure": "a guess, made by putting other elements into another crystal's structure, with its cell estimated from like compounds, by learned potentials and a fit to DFT's volumes"}, "ground_state": {"method": "r²SCAN+rVV10", "program": "our DFT code", "energy_above_hull_meV_per_atom": 0, "magnetic_order": "none"}, "run_times": {"this_property": ["Our DFT code, r²SCAN+rVV10 single point with Bader charges (12 atoms, 240 k-points): 52 s on 16 vCPUs (Intel Xeon)."]}}